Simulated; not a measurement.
{"step": "CH3C(CH2)N* → CH3C(CH)N* + H*", "face": "NiSi(010)", "method": "r²SCAN+rVV10 single points in two plane-wave PAW programs, our DFT code and VASP 6.6.1 (at 600 eV, mostly on its GW or hard potentials, with real-space projectors and from a rough start in RPBE), on a saddle and the minima on its two sides, as rev-vdW-DF2 made them from a learned potential's path. They share the slab of 80 atoms, the k-mesh and the smearing. Both values are without spin, so that they can be compared. rev-vdW-DF2 found no moment at the saddle, though r²SCAN may have a lower, magnetic state. The minima needn't be the lowest states of the reactants and products, and a star marks what is adsorbed. This tests the programs, and says nothing of the functional's own error.", "bonded": {"before": "C to 1 Ni; N to 2 Si", "top": "C to 2 Ni; H to 1 Ni; N to 2 Si", "after": "C to 2 Ni; H to 2 Ni; N to 2 Si"}, "top_above_the_minimum_before_it_eV": {"our DFT code": 0.806, "VASP": 0.804, "difference": "0.002 eV, 0.2% of their mean size"}, "top_above_the_minimum_after_it_eV": {"our DFT code": 0.45, "VASP": 0.455, "difference": "0.005 eV, 1.1% of their mean size"}, "run_times": ["r²SCAN+rVV10 single point on a slab in our DFT code, with a search for lower electronic states, 3 runs (89 atoms): 169 to 538 s each on 16 vCPUs (AMD EPYC, Intel Xeon)."]}